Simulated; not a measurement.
{"property": "segregation of a dopant, solute or vacancy to a planar fault", "host": "Ru", "host_structure": "hcp", "fault": "top of the slip by 1/3[-1 2 -1 0] on (1 0 -1 0)", "guest": "Pt on a site of Ru", "series": ["Guests on sites of Ru at the top of the slip by 1/3[-1 2 -1 0] on (1 0 -1 0) in hcp Ru"], "definition": "A segregation energy is that of the cell with the guest at a site, less that with it at the reference, 10.2 Å from the fault's middle. A negative one means that the fault binds the guest. The crystal has slipped by 0.40 of the vector, where its energy is highest, so a negative one lowers the barrier to slip.", "method": "r²SCAN, with plane waves and PAW, in a fixed periodic cell of 144 sites, in which the faults lie 21 Å apart and the guest 10.1 Å from its images. The learned potential PET-MAD, which knows no charge, relaxed 15 starts, with the guest or its neighbours pushed off each site. r²SCAN relaxed every atom, from each ideal site, keeping each start's symmetry, with each atomic plane's centre held sideways. The plane waves faded out smoothly about a cutoff of 570 eV, with Gaussian smearing of 0.2 eV, and energies are taken to zero width. It was relaxed on 4×4×1 k-points, and its energy is on 6×6×2. The DFT code's search for lower electronic states ran on each final structure, on the coarser mesh, and included magnetic ones. PBEsol and RPBE repeated the main sites as single points on r²SCAN's structures, at 360 and 360 eV. The structures were scaled by 0.996 for PBEsol and 1.011 for RPBE, which brings the pure host to that functional's own volume. There is no spin–orbit coupling, and no vibration or temperature. Neighbours are listed out to 3.22 Å, or to 1.22 times the nearest one's distance if that is more.", "known_errors": "These segregation energies haven't been checked against measurements. Wider or longer cells, or denser k-meshes, moved the energies of ten substitutional solutes in nonmagnetic elemental metals by 0.005 eV (5%) on average, and at most by 0.02. Larger cells weren't tried in compounds. A search with three times the starts and no symmetry changed one of 13 cases drawn at random, none of them an interstitial, by over 0.01 eV. That was Ni in TiN, by 0.06, which can leave its site in several directions. A metal's expansion is an estimate, corrected by the finer mesh's stress and a guessed stiffness, and can differ by 0.05 Å from its relaxed structure's.", "doubts": ["Some of these results are doubtful; see the notes after them."], "segregation_energy_on_the_site_nearest_the_fault's_middle_eV": {"r2SCAN": -0.24, "PBEsol": -0.23, "RPBE": -0.226}, "agreement": "The methods agree on the sign. They span 0.014, or 6% of their mean size.", "sites": [{"height_ang": -0.83, "segregation_energy_eV": {"r2SCAN": -0.24, "PBEsol": -0.23, "RPBE": -0.226}, "r2SCAN": {"without_the_guest": {"neighbours_ang": "1 Ru at 2.570, 4 Ru at 2.678, 2 Ru at 2.704, 2 Ru at 2.724, 2 Ru at 2.911, 2 Ru at 3.152", "bader_charge_e": 0.0}, "neighbours_ang": "1 Ru at 2.590, 2 Ru at 2.698, 2 Ru at 2.707, 1 Ru at 2.722, 1 Ru at 2.733, 1 Ru at 2.745, 1 Ru at 2.762, 2 Ru at 2.906, 2 Ru at 3.177", "move_off_the_site_ang": 0.01, "bader_charge_e": -0.56, "segregation_on_the_coarser_mesh_eV": -0.232}}, {"height_ang": -1.73, "segregation_energy_eV": {"r2SCAN": -0.094, "PBEsol": -0.099, "RPBE": -0.097}, "r2SCAN": {"without_the_guest": {"neighbours_ang": "1 Ru at 2.570, 2 Ru at 2.589, 2 Ru at 2.639, 4 Ru at 2.678, 2 Ru at 2.704", "bader_charge_e": 0.0}, "neighbours_ang": "1 Ru at 2.596, 2 Ru at 2.644, 1 Ru at 2.695, 1 Ru at 2.701, 2 Ru at 2.710, 4 Ru at 2.717", "move_off_the_site_ang": 0.04, "bader_charge_e": -0.58, "segregation_on_the_coarser_mesh_eV": -0.1}}, {"height_ang": -3.2, "segregation_energy_eV": {"r2SCAN": 0.058}, "r2SCAN": {"without_the_guest": {"neighbours_ang": "2 Ru at 2.589, 4 Ru at 2.647, 2 Ru at 2.704, 4 Ru at 2.725", "bader_charge_e": 0.01}, "neighbours_ang": "2 Ru at 2.635, 4 Ru at 2.672, 2 Ru at 2.721, 2 Ru at 2.732, 2 Ru at 2.750", "move_off_the_site_ang": 0.02, "bader_charge_e": -0.55, "segregation_on_the_coarser_mesh_eV": 0.047}}, {"height_ang": -8.68, "segregation_energy_eV": {"r2SCAN": 0.045}, "r2SCAN": {"without_the_guest": {"neighbours_ang": "6 Ru at 2.642, 2 Ru at 2.696, 4 Ru at 2.704", "bader_charge_e": 0.0}, "neighbours_ang": "6 Ru at 2.673, 6 Ru at 2.721", "move_off_the_site_ang": 0.0, "bader_charge_e": -0.56, "segregation_on_the_coarser_mesh_eV": 0.041}}, {"height_ang": 10.25, "role": "the reference", "stands_at_eV": 0.0, "r2SCAN": {"without_the_guest": {"neighbours_ang": "6 Ru at 2.642, 6 Ru at 2.705", "bader_charge_e": 0.0}, "neighbours_ang": "4 Ru at 2.669, 2 Ru at 2.675, 3 Ru at 2.721, 1 Ru at 2.725, 2 Ru at 2.730", "move_off_the_site_ang": 0.0, "bader_charge_e": -0.57}}], "relaxation_volume_at_the_reference_from_the_cell's_pressure_r2SCAN_ang3": 1.6, "clean_fault_r2SCAN": {"energy_mJ_per_m2": 1213, "expansion_along_the_normal_ang": 0.19, "volume_for_each_site_ang3": 13.62}, "perfect_crystal_r2SCAN": {"space_group": "P6_3/mmc (194)", "unstrained_cell_to_which_the_indices_refer": {"a_ang": 2.704, "b_ang": 2.704, "c_ang": 4.263, "alpha": 90.0, "beta": 90.0, "gamma": 120.0}, "bulk_modulus_at_fixed_shape_and_sites_GPa": 338}, "structures_r2SCAN": {"about": "The atoms are those nearest the guest, in Å from it, with z along the fault's normal.", "cell_ang": [[5.409, -8.525, 0.0], [5.409, 8.525, 0.0], [0.27, 0.0, 21.272]], "at_a_height_of_-0.83_ang": ["Pt 0.000 0.000 0.000", "Ru 0.282 0.000 2.575", "Ru 1.359 2.149 -0.903", "Ru 1.359 -2.149 -0.903", "Ru -1.358 2.162 -0.902", "Ru -1.358 -2.162 -0.902", "Ru -2.722 0.000 -0.010", "Ru 2.733 0.000 -0.007", "Ru -1.362 0.000 -2.383", "Ru 1.370 0.000 -2.398", "Ru -1.081 2.127 1.659", "Ru -1.081 -2.127 1.659", "Ru 1.633 2.158 1.665", "Ru 1.633 -2.158 1.665", "Ru -2.437 0.000 2.551", "Ru 0.001 2.129 -3.173", "Ru 0.001 -2.129 -3.173", "Ru 2.969 0.000 2.551", "Ru 0.007 4.268 -0.005", "Ru 0.007 -4.268 -0.005", "Ru 0.274 2.137 4.026", "Ru 0.274 -2.137 4.026", "Ru -3.785 -2.129 1.656", "Ru -3.785 2.129 1.656", "Ru -4.055 -2.137 -0.901", "Ru -4.055 2.137 -0.901", "Ru -2.703 -2.133 -3.172", "Ru -2.703 2.133 -3.172", "Ru 2.710 2.134 -3.172", "Ru 2.710 -2.134 -3.172"], "at_the_reference": ["Pt 0.000 0.000 0.000", "Ru -1.361 -2.159 0.782", "Ru -1.361 2.159 0.782", "Ru 1.361 -2.159 0.781", "Ru 1.361 2.159 0.781", "Ru 0.000 -2.160 -1.579", "Ru 0.000 2.160 -1.579", "Ru 2.720 0.000 0.005", "Ru -2.720 0.000 0.005", "Ru 1.364 0.000 2.359", "Ru -1.364 0.000 2.359", "Ru -1.359 0.000 -2.367", "Ru 1.359 0.000 -2.367", "Ru 0.000 -2.132 3.127", "Ru 0.000 2.132 3.127", "Ru 2.705 -2.134 -1.568", "Ru 2.705 2.134 -1.568", "Ru -2.705 -2.134 -1.568", "Ru -2.705 2.134 -1.568", "Ru 0.000 4.270 0.001", "Ru 0.000 -4.270 0.001", "Ru 4.058 -2.132 0.775", "Ru 4.058 2.132 0.775", "Ru 1.353 -2.135 -3.905", "Ru 1.353 2.135 -3.905", "Ru -1.353 -2.135 -3.905", "Ru -1.353 2.135 -3.905", "Ru 2.706 -2.134 3.126", "Ru 2.706 2.134 3.126", "Ru -2.706 -2.134 3.127"]}, "notes_on_the_results": {"doubts": ["The two farthest sites differ by 0.045 eV, or 19% of the largest energy near the fault, so the reference is that uncertain."]}, "run_times": ["r²SCAN relaxation of the perfect crystal, in the DFT code (2 atoms): 19 s on 8 vCPUs (AMD EPYC).", "r²SCAN single points of the perfect crystal, in the DFT code (18 atoms): 277 s on 8 vCPUs (AMD EPYC).", "r²SCAN relaxations and single points along a slip, in the DFT code (18 atoms): 1,127 s on 16 vCPUs (AMD EPYC).", "a search of a guest's sites and forms on the learned potential PET-MAD (144 atoms): 62 s on 16 vCPUs (AMD EPYC).", "r²SCAN runs of the wide cell without a guest, in the DFT code, 2 runs (144 atoms): 378 to 1,258 s each on 16 vCPUs (AMD EPYC, Intel Xeon).", "r²SCAN relaxation and single point of a guest at one site, in the DFT code, 5 runs (144 atoms): 5,017 to 10,522 s each on 16 vCPUs (AMD EPYC, Intel Xeon).", "PBEsol search for the perfect crystal's volume, in the DFT code (2 atoms): 7 s on 8 vCPUs (AMD EPYC).", "PBEsol single points on r²SCAN's structures, in the DFT code, 3 runs (144 atoms): 644 to 933 s each on 16 vCPUs (AMD EPYC).", "RPBE search for the perfect crystal's volume, in the DFT code (2 atoms): 9 s on 8 vCPUs (AMD EPYC).", "RPBE single points on r²SCAN's structures, in the DFT code, 3 runs (144 atoms): 760 to 977 s each on 16 vCPUs (AMD EPYC)."]}